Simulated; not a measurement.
{"property": "energy of slip along a plane", "host": "BN", "host_structure": "zinc-blende", "slip": "slip by 1/6[1 1 -2] on (1 1 1), in the glide set", "condition": "10×10²⁰ free electrons per cm³", "series": ["The slip by 1/6[1 1 -2] on (1 1 1), in the glide set in zinc-blende BN, by free carriers"], "definition": "It's the generalised stacking-fault energy: the excess over the perfect crystal, for each unit of area, as the crystal above a plane slips on that below. Its highest value is the unstable fault energy, and isn't a dislocation's Peierls barrier. On the straight path the atoms and the cell relax only along the normal. No atom relaxes along the vector, and the plane keeps its smallest cell, so a lower route may exist. The carriers have a uniform background of opposite charge in place of dopants, in the neutral crystal's lattice. The smearing weakens their binding, and a deep level can draw only on the carriers of this short cell.", "method": "r²SCAN, with plane waves and PAW, in a leaning periodic cell of 22 atoms with no vacuum, and one slip plane in its 23 Å. The learned potential PET-MAD mapped 77 shifts, up to 0.5 Å to either side of the straight path, in the unstrained neutral crystal. It found no route over 4% lower, and r²SCAN's top fell by under 2% when it was shaken and freed sideways. The plane waves faded out smoothly about a cutoff of 510 eV, with Gaussian smearing of 0.1 eV, and energies are taken to zero width. It was relaxed on 14×14×1 k-points, and its energy is on 32×32×2. The DFT code's search for lower electronic states ran on each final structure, and included magnetic ones. HSE06, PBEsol and LDA repeated the highest points and the end as single points on r²SCAN's structures, at 480, 480 and 480 eV. The structures were scaled by 0.999 for PBEsol and 0.992 for LDA, which brings the pure host to that functional's own volume. HSE06 took the coarser mesh, and its energies add r²SCAN's change from that to the finer one. There is no spin–orbit coupling, and no vibration or temperature. Neighbours are listed out to 1.91 Å, or to 1.22 times the nearest one's distance if that is more.", "known_errors": "The energy of slip hasn't been checked against measurements. Cells half as long again moved six curves' tops by 0.3% on average. A search on a wider grid, with about four times the points, found no lower unbroken path for any of 20 curves drawn at random. The effect of strain or of carriers hasn't been checked against measurements.", "geometry_r2SCAN": {"vector_in_the_printed_cells_ang": [1.276, 0.737, 0.0], "its_length_ang": 1.474, "gap_between_the_atomic_planes_ang": 0.521}, "straight_path": {"highest_energy_mJ_per_m2": {"r2SCAN": 3458, "HSE06": 3579, "PBEsol": 3491, "LDA": 3652}, "agreement": "The methods agree on the sign. They span 194, or 5% of their mean size.", "its_share_of_the_vector": 0.5, "steepest_slope_r2SCAN_GPa": 77.02, "curve_r2SCAN": {"share_of_the_vector": [0.1, 0.2, 0.3, 0.4, 0.5, 0.6, 0.7, 0.8, 0.9, 1.0], "energy_mJ_per_m2": [527, 1608, 2607, 3234, 3458, 3313, 2763, 1819, 778, 268], "restoring_stress_GPa": [63.11, 75.97, 56.47, 28.38, 2.6, -22.87, -51.99, -72.74, -61.04, 0.0], "expansion_along_the_normal_ang": [0.01, 0.03, 0.04, 0.06, 0.07, 0.07, 0.06, 0.05, 0.04, 0.04], "shortest_distance_across_the_plane_ang": ["N–B 1.51", "N–B 1.47", "N–B 1.45", "N–B 1.44", "N–B 1.43", "N–B 1.44", "N–B 1.45", "N–B 1.47", "N–B 1.51", "N–B 1.57"]}, "at_the_highest_point_r2SCAN": {"on_the_coarser_mesh_mJ_per_m2": 3468, "nearest_inequivalent_atoms": [{"element": "N", "height_ang": -2.39, "neighbours_ang": "1 B at 1.548, 3 B at 1.568", "bader_charge_e": -2.26}, {"element": "B", "height_ang": -1.85, "neighbours_ang": "1 N at 1.529, 3 N at 1.568", "bader_charge_e": 2.27}, {"element": "N", "height_ang": -0.32, "neighbours_ang": "2 B at 1.431, 1 B at 1.529", "bader_charge_e": -2.3}, {"element": "B", "height_ang": 0.32, "neighbours_ang": "2 N at 1.431, 1 N at 1.535", "bader_charge_e": 2.28}, {"element": "N", "height_ang": 1.86, "neighbours_ang": "1 B at 1.535, 3 B at 1.564", "bader_charge_e": -2.3}, {"element": "B", "height_ang": 2.38, "neighbours_ang": "1 N at 1.559, 3 N at 1.564", "bader_charge_e": 2.26}], "cell_ang": [[2.552, 0.0, 0.0], [1.276, 2.21, 0.0], [-0.638, -0.368, 22.992]], "atoms_ang": ["B 1.276 0.737 0.289", "N 1.276 0.737 1.848", "B 2.552 1.474 2.373", "N 2.552 1.474 3.929", "B 0.000 0.000 4.458", "N 0.000 0.000 6.010", "B 1.276 0.737 6.542", "N 1.276 0.737 8.090", "B 2.552 1.474 8.627", "N 2.552 1.474 10.156", "B 0.638 0.368 10.804", "N 0.638 0.368 12.339", "B 1.914 1.105 12.862", "N 1.914 1.105 14.422", "B 3.191 1.842 14.945", "N 3.191 1.842 16.506", "B 0.638 0.368 17.028", "N 0.638 0.368 18.590", "B 1.914 1.105 19.112", "N 1.914 1.105 20.673", "B 3.191 1.842 21.196", "N 3.191 1.842 22.757"]}}, "energy_at_the_straight_path's_end_mJ_per_m2": {"r2SCAN": 268, "HSE06": 271, "PBEsol": 238, "LDA": 253}, "perfect_crystal_r2SCAN": {"space_group": "F-43m (216)", "unstrained_cell_to_which_the_indices_refer": {"a_ang": 3.61, "b_ang": 3.61, "c_ang": 3.61, "alpha": 90.0, "beta": 90.0, "gamma": 90.0}, "bulk_modulus_at_fixed_shape_and_sites_GPa": 391, "unstrained_gap_eV": 5.0, "atoms": [{"element": "B", "neighbours_ang": "4 N at 1.563", "bader_charge_e": 2.26}, {"element": "N", "neighbours_ang": "4 B at 1.563", "bader_charge_e": -2.27}]}, "run_times": ["r²SCAN relaxation of the perfect crystal, in the DFT code (2 atoms): 6 s on 8 vCPUs (AMD EPYC).", "a search of paths of slip on the learned potential PET-MAD (12 atoms): 20 s on 16 vCPUs (AMD EPYC).", "r²SCAN single points of the perfect crystal, in the DFT code (22 atoms): 196 s on 8 vCPUs (AMD EPYC 9755).", "r²SCAN relaxations and single points along a slip, in the DFT code, 2 runs (22 atoms): 309 to 1,528 s each on 16 vCPUs (AMD EPYC 9755, Intel Xeon).", "HSE06 single points on r²SCAN's structures, in the DFT code (22 atoms): 126 s on 16 vCPUs (AMD EPYC).", "PBEsol search for the perfect crystal's volume, in the DFT code (2 atoms): 4 s on 8 vCPUs (AMD EPYC).", "PBEsol single points on r²SCAN's structures, in the DFT code (22 atoms): 212 s on 16 vCPUs (AMD EPYC 9755).", "LDA search for the perfect crystal's volume, in the DFT code (2 atoms): 3 s on 8 vCPUs (AMD EPYC).", "LDA single points on r²SCAN's structures, in the DFT code (22 atoms): 282 s on 16 vCPUs (Intel Xeon)."]}